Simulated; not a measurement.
{"formula": "SrY3Rh8", "space_group": "R3m", "property": "plasma frequency and Fermi velocity", "method": {"name": "r²SCAN", "program": "The DFT code and BoltzTraP2 26.3.1", "known_error": "In our tests on 28 metals, its plasma frequencies missed the measured ones by 13% in the median and were mostly too high, most of all in the magnets Fe and FeSn, at 1.7 and 2.6 times the measured."}, "notes": ["BoltzTraP2 interpolated the bands from 728 irreducible k-points. The sums over the Fermi surface are at 300 K, without spin–orbit coupling. The plasma frequency is Drude's, unscreened. All electrons are taken to have one mean free path λ, which isn't calculated. Correlations that make electrons heavier are left out."], "values": {"plasma_frequency_eV": 3.92, "rms_fermi_velocity_1e5_m_per_s": 4.4, "resistivity_times_mean_free_path_1e-16_ohm_m2": 14.8, "lowest_plasma_frequency_eV": 3.62, "highest_plasma_frequency_eV": 4.06, "resistivity_times_mean_free_path_along_best_axis_1e-16_ohm_m2": 13.9, "resistivity_times_mean_free_path_along_worst_axis_1e-16_ohm_m2": 17.0}, "structure": {"cell": {"a": 5.331, "c": 26.141}, "sites": [["Sr", "3a", 0, 0, 0], ["Y", "3a", 0, 0, 0.1244], ["Y", "3a", 0, 0, 0.5005], ["Y", "3a", 0, 0, 0.6261], ["Rh", "3a", 0, 0, 0.3128], ["Rh", "3a", 0, 0, 0.8129], ["Rh", "9b", 0.1659, 0.8341, 0.3981], ["Rh", "9b", 0.1678, 0.8322, 0.8945]], "relaxed_in": "r²SCAN", "starting_structure": "a guess, made by putting other elements into a known structure and scaling its cell"}, "ground_state": {"method": "r²SCAN", "program": "dft", "energy_above_hull_meV_per_atom": 2, "magnetic_order": "none"}, "notes_on_the_results": {"notes": ["The plasma frequency is 4.06 eV in the ab plane and 3.62 along c, with a root mean square of 3.92. On their own k-mesh, these sums have 0.54 states per eV and atom at the Fermi level.", "The resistivity times λ is 13.9 × 10⁻¹⁶ Ω m² in the ab plane and 17.0 along c, with a harmonic mean of 14.8."]}, "run_times": {"this_property": ["r²SCAN single point with band energies (12 atoms, 242 k-points, bands at 48 k-points): 37 s on 4 vCPUs (AMD EPYC).", "r²SCAN single point with band energies, 6 runs (12 atoms, 242 k-points): from 17 s (bands at 132 k-points) to 53 s (bands at 728 k-points) on 16 vCPUs (AMD EPYC), summing to 3.7 min.", "BoltzTraP2, band interpolation and Boltzmann transport, 4 runs (12 atoms): from 3 s (8 bands, 48 irreducible k-points) to 10 s (8 bands, 728 irreducible k-points) on 4 vCPUs (AMD EPYC), summing to 23 s.", "Together these used 64 vCPU-minutes."]}}